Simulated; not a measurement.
{"film": "amorphous In–Zn oxide (In:Zn = 1:1)", "defect": "one H in an oxygen vacancy", "series": "Single H atoms in oxygen vacancies in amorphous In–Zn oxide (In:Zn = 1:1), from site to site", "method": "Plane-wave PAW DFT in our DFT code, at the one k-point (¼, ¼, ¼) and at the film's own fixed lattice. r²SCAN found the structures, with the middle of a smooth cutoff at 330 eV in the searches and then at 540 eV. HSE06, DD-PBE0 and HISS are single points at those structures, at 510 eV. DD-PBE0 has 1/ε∞ = 0.248 of exact exchange, by the film's calculated ε∞, and HISS is a double range-separated hybrid. An even number of electrons was relaxed without spin, and then tested for a lower magnetic state in r²SCAN, but in the hybrids only at saddles with a narrow gap. \"HSE06, relaxed\" is no single point, but has each structure converged again in HSE06. At each charge DFT relaxed starting structures about the site, and for a full shell that stayed there a learned potential proposed more. The lowest form at the site was taken, which needn't be the lowest in the cell. Where hops were searched, it then settled, step by step, into any lower minimum that it reaches with its electrons kept, either over less than 0.2 eV or, if that minimum is no hop away, by a way no higher than its lowest hop. Values are for the settled form unless they say otherwise. Only forms with the H on metal were searched, and a hydroxyl beside trapped electrons may lie lower. Further electrons count as the defect's if a metal within 4.2 Å of the H has a good share of them, so their trap may be a new bond beside it. Some starts at −1 moved metals or an O by 1 to 3 Å to make room for one, and how fast such a form arises is unknown. The learned potential followed up only the first round of those starts, and only where that gave a new or lower form. A hop moves an O or H by over 1.5 Å to another site, or changes what an H is bonded to. It keeps any trapped electrons at every minimum and saddle on its way, and in r²SCAN has a barrier back of at least 0.15 eV. Its barrier is r²SCAN's highest saddle over the start, with no zero-point energy or correction for images. Where it has several, those within 0.1 eV of that one were tested too, and some lower ones, as where its prefactor is large. Its rate adds the waiting time over any of them that lengthens the wait by a quarter or more in some method. An untested one may still be the slowest. A rate is along that one way, and counts no time in any minimum but the start. A hop's end may fall further. A single hop may be undone, so these aren't the activation energies of diffusion. Climbing-image nudged elastic bands (NEBs) ran towards the likeliest neighbouring minima. A saddle was sought at each hump, and any that converged was relaxed down both sides, until saddles, or NEBs with no hump, joined the two ends, or a few rounds had run. The lowest hops found are given, with each sort of end in turn. Rates are from harmonic transition-state theory with quantum modes and no thermal expansion, times Skodje and Truhlar's tunnelling factor for a parabolic barrier. A prefactor is one saddle's rate divided by exp(−barrier/kT), so it includes the zero-point energy, which the barrier leaves out. Every method's rate has r²SCAN's prefactor, in which any other mode within 15 cm⁻¹ of zero counts as 15. The modes are the whole cell's, at the lower cutoff. Structures and charges are r²SCAN's. In, Ga and Zn count as bonded to O within 2.65, 2.35 and 2.5 Å, and to H within 2.45, 2.2 and 2.25. A bond to O is broken or made if it passes that by 0.15 Å on both sides. Coordinates are in Å from the O, the vacant site, the H or the middle of two H.", "film's_making": "The film is modelled by 7 cubic, periodic and stoichiometric cells of 162 atoms, with no surface and no hydrogen of their own. A learned potential cooled each from a melt, at 10 K/ps from 1,900 to 700 K, at no pressure. 5 more of this film's cells were dropped for beginning to crystallise. r²SCAN relaxed the cells to zero pressure, though a cube keeps a shear stress of about 1 GPa, and aged them: it put a vacancy (neutral, and +2) or a proton at each O, or a hydride beside each metal atom, relaxed, undid that and relaxed again, and kept any form that was over 0.04 eV lower with no O–O or metal–metal bond. A wider search can still find lower ones. A sputtered or ALD film isn't made so, and its structure may differ.", "known_errors": "At 34 sites r²SCAN's search was repeated with twice the effort and another seed. Of their 50 lowest barriers, 37 stayed within 0.05 eV. The rest moved by a median of 24%, and three several-fold, mostly as the defect began in another form. At the full cutoff and with opposite finite differences, 12 hops' r²SCAN prefactors moved by 0.08 of a decade (root mean square; 20%), but the harmonic approximation itself wasn't tested. Converged again in cells eight times as large, in r²SCAN at the lower cutoff, 61 barriers moved by 0.10 eV (root mean square; 12% of their mean), and most where the defect rearranges the film widely. Nine more had saddles whose filled level lay over r²SCAN's conduction edge or within 0.3 eV of it, and at least four of those ionised. Even with their electrons kept at the defect, the nine fell by 25% on average (17% in HSE06 at those structures), and two by over 75%. At the same structures, 31 r²SCAN barriers differed in VASP by 0.05 eV (root mean square; 6%). Against the RPA at the same structures, 36 barriers of defects with H were on average 12% lower in r²SCAN, and 7 to 8% in HSE06 and DD-PBE0, while HISS's scattered by 12%. For 24 of bare vacancies, the root mean square difference was 5% in HSE06 and DD-PBE0, 10% in r²SCAN and 14% in HISS.", "lab_check": "We found no measured barrier or rate that is known to be this defect's, so these values are unchecked. Models of films' anneals and transistors' drift that were built on like calculations have missed their tests against measurements.", "cell": {"atoms": "In36 Zn36 O90", "side_Å": 12.76, "film's_density_g/cm³": 6.32}, "site": "cell 4, site 109 (In4), an O that was chosen at random, apart from its cell's others", "charges": [{"charge": "+1", "start": {"vacant_O_site_in_the_perfect_film": {"its_metals_(and_how_many_O_each_has)": "In at 2.09 Å (5 O), In at 2.13 Å (5 O), In at 2.25 Å (5 O), In at 2.26 Å (6 O)", "Bader_charge_e": -1.28, "electron's_potential_energy_over_the_mean_at_O_eV": -0.59}, "hydrogen_is": "H on metal", "hydrogen": [{"nearest_O_Å": 2.591, "its_metals": "In at 1.86 Å (5 O), In at 2.21 Å (4 O)", "Bader_charge_e": -0.43}]}, "search": "68 relaxations at neighbouring places, 46 NEBs and 47 saddles", "ionising": "It can give electrons to the conduction band, as it becomes a hydroxyl. In r²SCAN the lowest such way found has its top 1.26 eV over the start. That is only an upper bound, and has no rate, since the band lies well over its true edge at this k-point.", "hops": [{"hop": "H moves among the metals", "saddles_on_the_way": 1, "H_moves_Å": [3.51], "film's_change": {"furthest_move": "In by 0.45 Å", "bonds_broken": "1 Zn–O"}, "saddle": {"its_unstable_mode_moves_most": "H", "hydrogen": [{"nearest_O_Å": 2.162, "its_metals": "In at 1.80 Å (4 O), In at 2.11 Å (5 O)", "Bader_charge_e": -0.35}], "atoms_within_3.5_Å_of_the_moving_H_xyz": "H 0.00 0.00 0.00; In 0.51 -1.24 1.21; In 1.55 1.03 -1.00; O -0.30 0.37 -2.11; O 1.81 0.57 1.29; O -0.87 -2.23 -0.18; Zn -2.45 -0.97 0.00; O -2.46 0.98 0.04; In -0.88 -1.61 -2.37; O 0.56 2.82 -0.86; In -1.38 2.79 0.03; Zn 0.90 2.05 2.27; Zn -2.42 0.95 2.10; O -1.05 2.41 2.19; O -2.73 -0.99 1.94", "imaginary_wavenumber_cm⁻¹": 267}, "end": {"hydrogen_is": "H on metal", "hydrogen": [{"nearest_O_Å": 2.432, "its_metals": "In at 1.80 Å (4 O), Zn at 1.87 Å (4 O)", "Bader_charge_e": -0.41}]}, "end_over_the_start_eV": {"r²SCAN": 0.94, "HSE06": 0.97, "DD-PBE0": 0.98, "HISS": 1.0, "HSE06, relaxed": 0.97}, "barrier_eV": {"r²SCAN": 1.24, "HSE06": 1.25, "DD-PBE0": 1.25, "HISS": 1.31, "HSE06, relaxed": 1.25}, "barrier's_range_across_methods": {"eV": 0.06, "percent_of_their_mean": 5}, "zero-point_change_eV": 0.02, "rates": {"100 °C": {"prefactor_THz": 1.6, "log10_of_the_rate_per_second": {"r²SCAN": -4.6, "HSE06": -4.6, "DD-PBE0": -4.6, "HISS": -5.5, "HSE06, relaxed": -4.7}, "range_in_decades": 0.9, "H's_rate_over_D's": 1.1}, "250 °C": {"prefactor_THz": 1.9, "log10_of_the_rate_per_second": {"r²SCAN": 0.3, "HSE06": 0.3, "DD-PBE0": 0.3, "HISS": -0.3, "HSE06, relaxed": 0.3}, "range_in_decades": 0.6, "H's_rate_over_D's": 1.2}, "400 °C": {"prefactor_THz": 2.1, "log10_of_the_rate_per_second": {"r²SCAN": 3.0, "HSE06": 3.0, "DD-PBE0": 3.0, "HISS": 2.5, "HSE06, relaxed": 3.0}, "range_in_decades": 0.5, "H's_rate_over_D's": 1.2}}}, {"hop": "from H on metal to a hydroxyl", "saddles_on_the_way": 4, "H_moves_Å": [2.23], "film's_change": {"furthest_move": "In by 1.84 Å", "move_over_0.5_Å": "2 In and 2 O", "bonds_broken": "3 In–O and 1 Zn–O", "bonds_made": "3 In–O"}, "saddle": {"its_unstable_mode_moves_most": "H", "hydrogen": [{"nearest_O_Å": 1.69, "its_metals": "In at 1.83 Å (3 O)", "Bader_charge_e": -0.13}], "atoms_within_3.5_Å_of_the_moving_H_xyz": "H 0.00 0.00 0.00; O 1.32 0.37 0.99; In -0.14 -1.51 -1.02; O -1.42 1.64 1.27; In -1.24 2.14 -0.92; In -2.28 -0.23 1.48; O 1.05 -2.57 0.62; Zn 0.52 1.66 2.41; O 0.86 -0.89 -2.72; In 0.94 -1.38 2.50; O -1.19 -2.02 1.95; In 2.24 2.27 0.13; O 0.44 3.22 -0.19; O 2.29 1.47 -1.85; Zn 3.32 -0.40 0.95", "imaginary_wavenumber_cm⁻¹": 964}, "end": {"hydrogen_is": "a hydroxyl", "hydrogen": [{"nearest_O_Å": 0.971, "next_O_Å": 2.85, "between_those_O_Å": 3.03, "nearest_O's_metals": "Zn at 2.25 Å (4 O), Zn at 2.28 Å (5 O), In at 2.37 Å (6 O), In at 2.39 Å (6 O)", "Bader_charge_e": 0.53}], "trapped_electrons": {"of_the_highest_filled_level": "In with 3 O has 25% (and gains 0.90 e)"}}, "end_over_the_start_eV": {"r²SCAN": -0.44, "HSE06": -0.56, "DD-PBE0": -0.55, "HISS": -0.42, "HSE06, relaxed": -0.55}, "barrier_eV": {"r²SCAN": 1.27, "HSE06": 1.26, "DD-PBE0": 1.27, "HISS": 1.4, "HSE06, relaxed": 1.27}, "barrier's_range_across_methods": {"eV": 0.13, "percent_of_their_mean": 10}, "zero-point_change_eV": -0.02, "rates": {"100 °C": {"prefactor_THz": 23.0, "log10_of_the_rate_per_second": {"r²SCAN": -3.8, "HSE06": -3.7, "DD-PBE0": -3.8, "HISS": -5.5, "HSE06, relaxed": -3.7}, "range_in_decades": 1.8, "H's_rate_over_D's": 2.1}, "250 °C": {"prefactor_THz": 17.0, "log10_of_the_rate_per_second": {"r²SCAN": 1.0, "HSE06": 1.1, "DD-PBE0": 1.0, "HISS": -0.2, "HSE06, relaxed": 1.0}, "range_in_decades": 1.3, "H's_rate_over_D's": 1.7}, "400 °C": {"prefactor_THz": 15.0, "log10_of_the_rate_per_second": {"r²SCAN": 3.7, "HSE06": 3.7, "DD-PBE0": 3.7, "HISS": 2.7, "HSE06, relaxed": 3.7}, "range_in_decades": 1.0, "H's_rate_over_D's": 1.5}}}, {"hop": "from H on metal to a hydroxyl", "saddles_on_the_way": 4, "H_moves_Å": [2.71], "film's_change": {"furthest_move": "In by 2.22 Å", "move_over_0.5_Å": "3 In and 4 O", "bonds_broken": "6 In–O and 2 Zn–O", "bonds_made": "3 In–O"}, "saddle": {"its_unstable_mode_moves_most": "H", "hydrogen": [{"nearest_O_Å": 1.616, "its_metals": "In at 1.76 Å (3 O), In at 2.44 Å (5 O)", "Bader_charge_e": -0.04}], "atoms_within_3.5_Å_of_the_moving_H_xyz": "H 0.00 0.00 0.00; O -0.07 -0.39 1.57; In 0.97 -0.22 -1.45; In -1.61 1.28 1.31; O -2.48 0.43 -0.37; O 2.23 -1.27 0.32; In 0.78 -2.78 0.46; In 2.09 -0.01 2.11; O 0.76 -2.35 -1.81; O -0.67 2.99 0.76; O -1.28 -2.93 0.05; O 2.65 1.77 0.80; Zn -1.44 -1.16 2.78; In -3.06 -1.66 -0.13", "imaginary_wavenumber_cm⁻¹": 725}, "end": {"hydrogen_is": "a hydroxyl", "hydrogen": [{"nearest_O_Å": 0.97, "next_O_Å": 2.41, "between_those_O_Å": 2.81, "nearest_O's_metals": "Zn at 2.03 Å (4 O), In at 2.36 Å (5 O), In at 2.42 Å (6 O)", "Bader_charge_e": 0.52}], "trapped_electrons": {"of_the_highest_filled_level": "In with 3 O has 29% (and gains 0.93 e)"}}, "end_over_the_start_eV": {"r²SCAN": 0.26, "HSE06": 0.03, "DD-PBE0": 0.04, "HISS": 0.01, "HSE06, relaxed": 0.03}, "barrier_eV": {"r²SCAN": 1.47, "HSE06": 1.4, "DD-PBE0": 1.41, "HISS": 1.41, "HSE06, relaxed": 1.4}, "barrier's_range_across_methods": {"eV": 0.07, "percent_of_their_mean": 5}, "zero-point_change_eV": 0.04, "rates": {"100 °C": {"prefactor_THz": 2.7, "log10_of_the_rate_per_second": {"r²SCAN": -7.4, "HSE06": -6.5, "DD-PBE0": -6.6, "HISS": -6.6, "HSE06, relaxed": -6.5}, "range_in_decades": 0.9, "H's_rate_over_D's": 1.6}, "250 °C": {"prefactor_THz": 3.1, "log10_of_the_rate_per_second": {"r²SCAN": -1.7, "HSE06": -1.0, "DD-PBE0": -1.1, "HISS": -1.1, "HSE06, relaxed": -1.0}, "range_in_decades": 0.7, "H's_rate_over_D's": 1.5}, "400 °C": {"prefactor_THz": 3.3, "log10_of_the_rate_per_second": {"r²SCAN": 1.5, "HSE06": 2.0, "DD-PBE0": 2.0, "HISS": 2.0, "HSE06, relaxed": 2.0}, "range_in_decades": 0.5, "H's_rate_over_D's": 1.4}}}]}], "note_on_the_runs": "A run of rough relaxations has up to four, with the time of all and the steps of the longest.", "run_times": ["rough r²SCAN relaxations of a search, in our DFT code, 27 runs (162 atoms): 274 to 480 s each on 8 vCPUs (AMD EPYC).", "rough r²SCAN bands, with their saddles and descents, in our DFT code, 46 runs (162 atoms): 85 to 1,768 s each on 8 vCPUs (AMD EPYC).", "r²SCAN saddle search and single point, in our DFT code, 4 runs (162 atoms): 239 to 355 s each on 8 vCPUs (AMD EPYC).", "single points in HSE06, DD-PBE0, HISS, with the search for lower states, in our DFT code, 6 runs (162 atoms): 36 to 46 s each on one H200.", "HSE06 saddle search and single point, in our DFT code, 3 runs (162 atoms): 24 to 26 s each on one H200.", "r²SCAN relaxation and single point, in our DFT code, 3 runs (162 atoms): 191 to 318 s each on 8 vCPUs (AMD EPYC).", "HSE06 relaxation and single point, in our DFT code, 3 runs (162 atoms): 20 to 29 s each on one H200.", "the whole cell's rough r²SCAN force constants, by finite differences, in our DFT code, 4 runs (162 atoms): 171 to 202 s each on one H200."]}